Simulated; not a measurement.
{"subject": "Segregation of La in place of Hf, at charge -1, to the (101) twin boundary of HfO2 (monoclinic)", "series": ["Guests in place of Hf at the (101) twin boundary of HfO2 (monoclinic), in which the guest or its charge changes", "La in place of Hf, at charge -1, at the grain boundaries of HfO2 (monoclinic), in which the boundary changes"], "method": "Plane-wave PAW r²SCAN, at a cutoff of 540 eV, with no spin–orbit coupling, zero-point energy or entropy. The periodic cell has 240 sites and one guest for every 0.82 nm² of the boundary, 9.5 Å from its images. Its size is fixed, and its second boundary is 16.9 Å away. The learned potential PET-MAD proposed forms at the boundary from 42 starts, and another from 50 more. r²SCAN relaxed 9 of those forms, mostly the likeliest to be lowest, and then 3 distortions of its lowest. The perfect crystal, in a cell of 240 sites, was searched likewise. Throughout, the perfect crystal included, the guest replaces one Hf atom. It may prefer another sort of site, which isn't compared here. A guest beside a vacancy wasn't tried, and a large one may lie lower there. Relaxations ran to 0.015 eV/Å, looser than the program's default, on 2 k-points with a Gaussian smearing of 0.01 eV. Each energy is a single point, with a search for lower electronic states, extrapolated to no smearing. The other cells' meshes are about as dense. The other methods are such single points on r²SCAN's lowest structures, scaled to their own volume of HfO2: HSE06 (510 eV, lengths × 1), DD-PBE0 (510 eV, lengths × 1.001) and PBEsol (510 eV, lengths × 0.9974). DD-PBE0 is the dielectric-dependent hybrid, with 22.0% of exact exchange, from r²SCAN's ε∞ of the crystal. The hybrids' search is the program's lighter one, without its test of stability. The cell's charge is fixed, on a uniform background. No energy or level is corrected for its images, whose effect only partly cancels between sites, and the boundary has no space charge of its own. Levels are one-electron energies, averaged over the k-points and counted from the perfect crystal's valence edge in the same method. Up to four near the gap are listed, if they lie in it or have a fifth of their weight near the guest. Neighbours are an element's atoms up to 1.25 times as far as its nearest. A segregation energy is a form's energy less that of the guest's lowest form in the perfect crystal, so a negative one means that the boundary binds it. For that, the perfect crystal's form was copied to places in the middle of a grain of the same cell and relaxed there, and their mean is the zero. The other methods take one copy, and are corrected by how far that lies from the mean in r²SCAN. Whether the guest would dissolve or precipitate isn't tested.", "known_errors": "In our tests on 5 cases in oxides, twice the area moved the lowest segregation energy by 0.07 eV on average (12% of the mean size, and at most 0.29 eV). Harder searches on other potentials found a form over 0.05 eV lower, in the bulk or at the boundary, in none of 12 random cases.", "lab_check": "Our segregation energies in oxides have no lab check, as we found no usable measurement.", "clean_boundary": {"method": "r²SCAN", "crystal": "monoclinic", "disorientation_deg": 180.0, "energy_J_m2": 0.624, "excess_volume_A": 0.1, "roomiest_hole_radius_A": 2.08, "roomiest_hole_radius_in_the_bulk_A": 2.03, "repeat_in_coincidence_cells": 1, "found_by": "A search of 1,187 trials on interatomic potentials, ranked by the learned PET-MAD, varied the grains' slide, the boundary's number of atoms and its repeat, at the crystal's composition. r²SCAN relaxed the lowest candidates, and this is the lowest of those that ended soundly, or the simplest that ties with it."}, "gap_of_the_perfect_crystal_eV": {"r²SCAN": 4.59, "HSE06": 5.68, "DD-PBE0": 6.15, "PBEsol": 4.0}, "in_the_perfect_crystal": [{"form": "in place of Hf", "r²SCAN": {"site_without_the_guest": {"neighbours": "7 O at a mean 2.15 Å", "Voronoi_volume_A3": 9.2}, "guest_to_neighbours_A": {"O": [2.24, 2.26, 2.32, 2.4, 2.43, 2.44, 2.45]}, "guest_Voronoi_volume_A3": 12.3, "largest_move_of_the_host_A": 0.29, "guest_Bader_charge_e": 2.14, "levels": [{"eV": -0.04, "filling": 1.0, "share_on_the_guest": 0.01, "share_within_3.2_A": 0.21}, {"eV": -0.01, "filling": 1.0, "share_on_the_guest": 0.02, "share_within_3.2_A": 0.32}]}}], "in_a_grains_middle": [{"form": "in place of Hf", "r²SCAN": {"site_without_the_guest": {"neighbours": "7 O at a mean 2.15 Å", "Voronoi_volume_A3": 9.2}, "guest_to_neighbours_A": {"O": [2.24, 2.25, 2.33, 2.4, 2.43, 2.44, 2.46]}, "guest_Voronoi_volume_A3": 12.3, "largest_move_of_the_host_A": 0.31, "guest_Bader_charge_e": 2.14, "levels": [{"eV": -0.06, "filling": 1.0, "share_on_the_guest": 0.02, "share_within_3.2_A": 0.23}, {"eV": 0.05, "filling": 1.0, "share_on_the_guest": 0.01, "share_within_3.2_A": 0.22}, {"eV": 0.09, "filling": 1.0, "share_on_the_guest": 0.01, "share_within_3.2_A": 0.25}, {"eV": 0.15, "filling": 1.0, "share_on_the_guest": 0.03, "share_within_3.2_A": 0.37}], "copies_from_their_mean_eV": [0.0, 0.0]}, "HSE06": {"levels": [{"eV": 0.0, "filling": 1.0, "share_on_the_guest": 0.02, "share_within_3.2_A": 0.21}, {"eV": 0.05, "filling": 1.0, "share_on_the_guest": 0.01, "share_within_3.2_A": 0.24}, {"eV": 0.1, "filling": 1.0, "share_on_the_guest": 0.02, "share_within_3.2_A": 0.27}, {"eV": 0.16, "filling": 1.0, "share_on_the_guest": 0.02, "share_within_3.2_A": 0.33}]}}], "at_the_boundary": [{"form": "in place of Hf, on the plane (the roomiest site)", "such_places_per_nm2": 4.86, "r²SCAN": {"site_without_the_guest": {"neighbours": "7 O at a mean 2.18 Å", "Voronoi_volume_A3": 9.7}, "guest_to_neighbours_A": {"O": [2.28, 2.29, 2.32, 2.36, 2.43, 2.52, 2.64]}, "guest_Voronoi_volume_A3": 12.6, "largest_move_of_the_host_A": 0.33, "guest_Bader_charge_e": 2.16, "levels": [{"eV": 0.09, "filling": 1.0, "share_on_the_guest": 0.01, "share_within_3.2_A": 0.21}, {"eV": 0.16, "filling": 1.0, "share_on_the_guest": 0.01, "share_within_3.2_A": 0.27}, {"eV": 0.29, "filling": 1.0, "share_on_the_guest": 0.04, "share_within_3.2_A": 0.43}], "segregation_energy_eV": -0.83}, "HSE06": {"levels": [{"eV": 0.09, "filling": 1.0, "share_on_the_guest": 0.01, "share_within_3.2_A": 0.22}, {"eV": 0.16, "filling": 1.0, "share_on_the_guest": 0.01, "share_within_3.2_A": 0.26}, {"eV": 0.29, "filling": 1.0, "share_on_the_guest": 0.04, "share_within_3.2_A": 0.43}]}}, {"form": "in place of Hf, 3.4 Å from the plane", "such_places_per_nm2": 4.86, "r²SCAN": {"site_without_the_guest": {"neighbours": "7 O at a mean 2.15 Å", "Voronoi_volume_A3": 9.3}, "guest_off_that_site_A": 0.47, "guest_to_neighbours_A": {"O": [2.24, 2.27, 2.3, 2.37, 2.5, 2.54, 2.71]}, "guest_Voronoi_volume_A3": 12.8, "largest_move_of_the_host_A": 0.79, "guest_Bader_charge_e": 2.16, "levels": [{"eV": 0.02, "filling": 1.0, "share_on_the_guest": 0.01, "share_within_3.2_A": 0.21}, {"eV": 0.14, "filling": 1.0, "share_on_the_guest": 0.01, "share_within_3.2_A": 0.26}, {"eV": 0.27, "filling": 1.0, "share_on_the_guest": 0.04, "share_within_3.2_A": 0.51}], "segregation_energy_eV": -0.79}}, {"form": "in place of Hf, 1.6 Å from the plane", "such_places_per_nm2": 4.86, "r²SCAN": {"site_without_the_guest": {"neighbours": "7 O at a mean 2.16 Å", "Voronoi_volume_A3": 9.5}, "guest_off_that_site_A": 0.4, "guest_to_neighbours_A": {"O": [2.21, 2.31, 2.38, 2.41, 2.43, 2.54, 2.57]}, "guest_Voronoi_volume_A3": 12.8, "largest_move_of_the_host_A": 0.4, "guest_Bader_charge_e": 2.14, "levels": [{"eV": -0.02, "filling": 1.0, "share_on_the_guest": 0.01, "share_within_3.2_A": 0.25}, {"eV": 0.06, "filling": 1.0, "share_on_the_guest": 0.01, "share_within_3.2_A": 0.2}, {"eV": 0.1, "filling": 1.0, "share_on_the_guest": 0.01, "share_within_3.2_A": 0.26}, {"eV": 0.24, "filling": 1.0, "share_on_the_guest": 0.03, "share_within_3.2_A": 0.43}], "segregation_energy_eV": -0.65}}, {"form": "in place of Hf, 3.5 Å from the plane", "such_places_per_nm2": 4.86, "r²SCAN": {"site_without_the_guest": {"neighbours": "7 O at a mean 2.15 Å", "Voronoi_volume_A3": 9.3}, "guest_to_neighbours_A": {"O": [2.24, 2.25, 2.4, 2.43, 2.44, 2.45, 2.47]}, "guest_Voronoi_volume_A3": 12.5, "largest_move_of_the_host_A": 0.37, "guest_Bader_charge_e": 2.15, "levels": [{"eV": 0.04, "filling": 1.0, "share_on_the_guest": 0.01, "share_within_3.2_A": 0.26}, {"eV": 0.08, "filling": 1.0, "share_on_the_guest": 0.01, "share_within_3.2_A": 0.21}, {"eV": 0.11, "filling": 1.0, "share_on_the_guest": 0.01, "share_within_3.2_A": 0.24}], "segregation_energy_eV": -0.4}}, {"form": "in place of Hf, 1.7 Å from the plane (the tightest site)", "such_places_per_nm2": 4.86, "r²SCAN": {"site_without_the_guest": {"neighbours": "7 O at a mean 2.15 Å", "Voronoi_volume_A3": 9.2}, "guest_to_neighbours_A": {"O": [2.29, 2.31, 2.31, 2.37, 2.42, 2.45, 2.62]}, "guest_Voronoi_volume_A3": 12.7, "largest_move_of_the_host_A": 0.65, "guest_Bader_charge_e": 2.17, "levels": [{"eV": 0.0, "filling": 1.0, "share_on_the_guest": 0.01, "share_within_3.2_A": 0.2}, {"eV": 0.09, "filling": 1.0, "share_on_the_guest": 0.01, "share_within_3.2_A": 0.28}, {"eV": 0.14, "filling": 1.0, "share_on_the_guest": 0.02, "share_within_3.2_A": 0.39}, {"eV": 0.2, "filling": 1.0, "share_on_the_guest": 0.02, "share_within_3.2_A": 0.48}], "segregation_energy_eV": -0.25}}], "lowest_form": {"segregation_energy_eV": {"r²SCAN": -0.83, "HSE06": -0.78, "DD-PBE0": -0.78, "PBEsol": -0.78}, "agreement": "The methods agree on the sign. In r²SCAN, HSE06, DD-PBE0 and PBEsol the boundary binds the guest. They span 0.05 eV, or 6% of the largest."}, "structure": {"about": "The lowest form at the boundary, relaxed in r²SCAN, in Å, from the guest outwards. The boundary is normal to z.", "cell": [[5.182, 7.943, 0.0], [-5.182, 7.943, 0.0], [0.0, 0.0, 33.82]], "atoms": "La 0.00 0.00 0.00; O -1.20 0.94 -1.69; O -1.85 -1.33 -0.18; O 1.42 0.08 1.83; O 0.99 -0.65 -2.05; O 1.33 2.04 -0.07; O -1.34 0.12 2.13; O 1.34 -2.25 0.31; O -1.46 2.48 0.39; Hf -0.26 0.35 -3.37; Hf -2.49 -1.61 1.75; O -0.98 -2.97 1.60; Hf 2.35 -2.08 -1.69; Hf 2.40 1.92 1.86; Hf 0.19 -0.16 3.59; Hf 2.75 -1.58 1.72; O -1.63 -1.16 -3.12; O 3.56 -1.22 -0.23; Hf -2.47 2.42 -1.55; Hf -2.80 1.85 1.85; Hf 0.11 3.87 0.20; O 1.30 1.97 -3.10; Hf -2.87 -2.08 -1.72; Hf 2.79 2.45 -1.55; O 1.29 -2.01 3.29; Hf 0.15 -4.08 0.24; O 1.03 3.47 2.03; O -3.87 0.05 1.65; O -1.26 -3.77 -1.78; O 1.53 1.39 3.84; O -3.93 1.89 -0.09; O 1.26 -3.90 -1.54; O 3.98 0.18 1.92; O -1.37 -1.84 3.81; O 1.29 4.06 -1.54; O 4.18 0.99 -1.45; O -1.33 2.27 -3.74; O -1.60 2.82 3.26; O -4.21 -0.55 -1.85; O -1.26 4.13 -1.71; O 3.59 -1.12 -3.09; O 1.67 -2.76 -3.67; Hf -0.23 -3.59 3.47; O 1.26 -0.07 -4.84; Hf 0.17 3.78 -3.40; O 1.02 -4.56 2.03; O -0.99 0.84 4.96; O -1.11 4.84 1.60; O -3.87 1.98 -3.11; Hf 0.18 -4.14 -3.40; O -3.61 1.30 3.80; O -1.28 0.13 -5.30; O -1.49 -5.27 0.42; Hf -0.26 4.34 3.45; O 0.90 -0.81 5.49; O 3.82 -1.79 3.76; O -0.95 -3.11 -4.78; Hf -2.40 -1.70 -4.98; Hf 2.36 1.75 -5.08; O 1.02 5.82 0.29; Hf 2.80 -1.69 -4.98; Hf -2.83 1.77 -5.09; Hf -2.40 2.27 5.13; Hf -5.01 -0.16 3.54; Hf 2.35 -2.23 5.24; O -3.93 -0.06 -4.79; O -1.61 -5.08 3.26; O 0.89 3.14 -5.33; Hf 2.77 2.29 5.14; Hf -2.84 -2.22 5.25; O 1.23 3.93 4.96; O 4.19 0.84 4.92; O 1.24 -4.04 4.96; O 3.91 0.15 -5.28; O 1.57 5.25 -3.68; Hf 0.21 -0.31 -6.78; O -1.29 -3.84 5.46; Hf -0.26 0.24 6.84; O -0.93 4.85 -4.79; O 1.26 5.96 3.28; O -1.35 -5.74 -3.62; O -1.29 4.10 5.44; O -1.72 -1.16 6.63; O 1.31 -2.14 -6.49; O -4.30 -0.81 5.48; O 1.29 1.85 6.65; O 0.86 -4.82 -5.33; O -1.73 2.84 -6.48; O 1.68 1.08 -7.03; O -1.35 -1.92 -6.98; O -1.36 2.06 7.14; O 3.46 -1.17 6.61; Hf -0.24 -3.74 -6.67; Hf 0.07 7.82 -0.04; Hf 0.19 3.67 6.92; Hf -0.24 4.21 -6.66; O 1.67 -2.90 7.17; O -3.89 1.84 6.64; O -3.49 1.06 -7.02; Hf 0.19 -4.28 6.92; O 3.83 -1.90 -6.98; O -0.90 0.79 -8.13; Hf -0.25 -7.56 -3.31; O 3.82 2.05 7.13; Hf -4.98 -0.30 -6.76; O 1.23 -0.21 8.32; Hf 4.92 0.23 6.82; O -1.73 -5.12 -6.46; O 0.87 -0.98 -8.70; O 1.30 5.82 -6.50; O -1.29 0.02 8.82; O -0.92 -3.20 8.29; O 1.67 5.04 7.18; Hf -2.39 2.16 -8.36; Hf -2.40 -1.82 8.51; Hf 2.34 1.62 8.60; Hf 2.79 2.16 -8.35; O 1.24 3.76 -8.16; Hf 2.35 -2.36 -8.44; Hf 2.78 -1.82 8.51; Hf -2.85 1.62 8.60; O -3.96 -0.21 8.32; Hf -2.84 -2.35 -8.45; O 4.28 0.79 -8.12; O 1.24 -4.19 -8.17; O 0.85 2.99 8.85; O -0.92 4.75 8.28; O -1.28 -3.96 -8.66; O -1.28 3.99 -8.67; O 3.89 0.01 8.81; O -4.32 -0.98 -8.70; Hf -0.25 0.11 -10.03; O -1.73 -1.26 -9.81; O 1.31 1.72 -9.85; O 0.86 -4.95 8.85; Hf 0.19 -0.43 10.29; O 1.30 -2.26 10.00; O -1.74 2.70 9.96; O 3.45 -1.26 -9.80; O -1.35 1.93 -10.34; O 1.66 0.95 10.52; O -3.87 1.72 -9.85; Hf 0.20 3.54 -10.13; O -1.36 -2.04 10.49; Hf -0.25 -3.87 10.18; O 1.67 -3.02 -10.36; Hf -0.26 4.08 10.18; Hf 0.20 -4.40 -10.13; O -3.52 0.95 10.52; Hf 4.93 0.11 -10.02; O 3.83 1.93 -10.34; O 3.82 -2.04 10.49; O -1.74 -5.24 9.96; O 1.30 5.69 10.01; O 1.67 4.93 -10.36; O 1.23 -0.34 -11.53; O -0.93 0.64 11.65; O -0.92 -3.33 -11.49; O -1.30 -0.12 -12.02; Hf -2.40 -1.95 -11.71; Hf 2.34 1.49 -11.81; Hf 2.78 -1.95 -11.71; O -3.96 -0.34 -11.53; Hf -2.84 1.49 -11.81; Hf -2.41 2.02 11.86; O 0.91 -1.05 12.20; O 1.22 3.63 11.68; Hf 2.78 2.02 11.86; O 4.25 0.64 11.64; O -0.92 4.61 -11.49; O 0.91 2.92 -12.05; Hf 2.34 -2.48 11.97; O 1.22 -4.31 11.68; Hf -2.85 -2.48 11.97; O 3.88 -0.12 -12.02; Hf 0.19 7.51 10.28; O -1.31 3.85 12.17; O -1.31 -4.10 12.17; O -4.28 -1.05 12.20; O 0.91 -5.02 -12.05; O 1.31 -2.39 -13.19; Hf 0.19 -0.57 -13.48; O -1.66 2.49 -13.16; O -1.67 -1.48 13.31; O 1.30 1.58 13.35; Hf -0.24 -0.03 13.55; O 1.56 0.92 -13.71; O 3.52 2.49 -13.16; O 3.52 -1.48 13.31; O -1.35 -2.16 -13.69; Hf -0.24 3.94 -13.39; Hf -0.24 -4.00 -13.39; O -3.88 1.58 13.35; O -1.35 1.81 13.84; Hf 0.19 3.40 13.63; O -3.62 0.92 -13.71; O 1.56 -3.06 13.87; Hf 0.19 -4.54 13.63; O 1.31 5.56 -13.19; Hf 4.94 -0.03 13.54; O 3.83 1.81 13.84; O 1.56 4.89 13.87; O -1.35 5.78 -13.69; O -1.06 0.38 -14.93; O 1.18 -0.37 15.17; Hf 0.19 7.37 -13.48; Hf -2.43 1.91 -15.09; O 0.96 -1.15 -15.34; Hf 2.75 1.91 -15.09; O 1.18 3.60 -15.02; O -1.38 -0.24 15.43; O 4.13 0.38 -14.93; O -1.06 -3.60 15.08; Hf -2.43 -2.07 15.25; Hf 2.36 -2.59 -15.20; Hf 2.36 1.38 15.36; Hf 2.75 -2.07 15.25; Hf -2.82 -2.59 -15.20; Hf -2.82 1.38 15.36; O 1.18 -4.34 -15.02; O -4.00 -0.37 15.17; O -1.06 4.35 15.08; O 0.96 2.82 15.50; O -1.38 3.73 -15.27; O 3.80 -0.24 15.43; O -1.38 -4.21 -15.27; O -4.22 -1.15 -15.34; O 0.96 -5.12 15.50; O 1.52 1.10 -16.53; Hf -0.16 -0.07 -16.70; O -1.28 -2.04 -16.64; O -1.28 1.93 16.80; O -3.67 1.10 -16.53; O 1.52 -2.87 16.68; Hf -0.16 3.90 16.86; Hf -0.16 -4.05 16.86; O 3.90 1.93 16.80; Hf 5.02 -0.07 -16.70; O 1.52 5.07 16.68; O -1.28 5.90 -16.64"}, "run_times": ["relaxations with the learned potential PET-MAD, which propose the guest's sites, 2 runs (240 atoms): 350 to 484 s each on 16 vCPUs (AMD EPYC).", "r²SCAN relaxation, 23 runs (240 atoms): 153 to 1,436 s each on 16 vCPUs (AMD EPYC, Intel Xeon).", "drawing starts for a learned potential, 2 runs (240 atoms): 2 to 4 s each on 4 vCPUs (AMD EPYC, Intel Xeon).", "relaxations with a learned potential, and not DFT, 2 runs (240 atoms): 3 to 11 s each on one shared H100.", "r²SCAN relaxation (240 atoms): 16 s on one H100.", "r²SCAN relaxation, 2 runs (240 atoms): 15 to 16 s each on one H200.", "r²SCAN single point, with a search for lower electronic states, in the DFT code (240 atoms): 31 s on one H200.", "r²SCAN single point, with a search for lower electronic states, in the DFT code, 9 runs (240 atoms): 706 to 1,593 s each on 16 vCPUs (AMD EPYC, AMD EPYC 9755, Intel Xeon, Intel Xeon 6975P-C).", "r²SCAN band edges of the perfect crystal (12 atoms): 5 s on 16 vCPUs (AMD EPYC).", "HSE06 stresses of the perfect crystal, for its lattice, in the DFT code (12 atoms): 42 s on 16 vCPUs (AMD EPYC).", "HSE06 single point, with a search for lower electronic states, in the DFT code, 2 runs (240 atoms): 80 s each on one H100.", "HSE06 single point, with a search for lower electronic states, in the DFT code (240 atoms): 78 s on one H200.", "HSE06 band edges of the perfect crystal (12 atoms): 14 s on 16 vCPUs (AMD EPYC).", "r²SCAN electronic permittivity of the perfect crystal (12 atoms): 29 s on 16 vCPUs (AMD EPYC).", "DD-PBE0 stresses of the perfect crystal, for its lattice, in the DFT code (12 atoms): 34 s on 16 vCPUs (AMD EPYC).", "DD-PBE0 single point, with a search for lower electronic states, in the DFT code, 2 runs (240 atoms): 92 to 97 s each on one H100.", "DD-PBE0 single point, with a search for lower electronic states, in the DFT code (240 atoms): 88 s on one H200.", "DD-PBE0 band edges of the perfect crystal (12 atoms): 16 s on 16 vCPUs (AMD EPYC).", "PBEsol stresses of the perfect crystal, for its lattice, in the DFT code (12 atoms): 10 s on 16 vCPUs (AMD EPYC).", "PBEsol single point, with a search for lower electronic states, in the DFT code, 2 runs (240 atoms): 698 to 722 s each on 16 vCPUs (AMD EPYC 9755, Intel Xeon).", "PBEsol single point, with a search for lower electronic states, in the DFT code (240 atoms): 18 s on one H200.", "PBEsol band edges of the perfect crystal (12 atoms): 4 s on 16 vCPUs (AMD EPYC)."]}